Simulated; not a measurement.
{"film": "amorphous In–Ga–Zn oxide (In:Ga:Zn = 2:1:1)", "defect": "two H in an oxygen vacancy", "series": "Pairs of H in oxygen vacancies in amorphous In–Ga–Zn oxide (In:Ga:Zn = 2:1:1), from site to site", "method": "Plane-wave PAW DFT in our DFT code, at the one k-point (¼, ¼, ¼) and at the film's own fixed lattice. r²SCAN found the structures, with the middle of a smooth cutoff at 330 eV in the searches and then at 540 eV. HSE06, DD-PBE0 and HISS are single points at those structures, at 510 eV. DD-PBE0 has 1/ε∞ = 0.267 of exact exchange, by the film's calculated ε∞, and HISS is a double range-separated hybrid. An even number of electrons was relaxed without spin, and then tested for a lower magnetic state in r²SCAN, but in the hybrids only at saddles with a narrow gap. \"HSE06, relaxed\" is no single point, but has each structure converged again in HSE06. At each charge DFT relaxed starting structures about the site, and for a full shell that stayed there a learned potential proposed more. The lowest form at the site was taken, which needn't be the lowest in the cell. Where hops were searched, it then settled, step by step, into any lower minimum that it reaches with its electrons kept, either over less than 0.2 eV or, if that minimum is no hop away, by a way no higher than its lowest hop. Values are for the settled form unless they say otherwise. At charge 0 only forms with both H on metals were searched, and others may lie lower. At +2, which was searched less widely, the pair is H₂, or one H on metal with a hydroxyl near it. A hop moves an O or H by over 1.5 Å to another site, or changes what an H is bonded to. It keeps any trapped electrons at every minimum and saddle on its way, and in r²SCAN has a barrier back of at least 0.15 eV. Its barrier is r²SCAN's highest saddle over the start, with no zero-point energy or correction for images. Where it has several, those within 0.1 eV of that one were tested too, and some lower ones, as where its prefactor is large. Its rate adds the waiting time over any of them that lengthens the wait by a quarter or more in some method. An untested one may still be the slowest. A rate is along that one way, and counts no time in any minimum but the start. A hop's end may fall further. A single hop may be undone, so these aren't the activation energies of diffusion. Climbing-image nudged elastic bands (NEBs) ran towards the likeliest neighbouring minima. A saddle was sought at each hump, and any that converged was relaxed down both sides, until saddles, or NEBs with no hump, joined the two ends, or a few rounds had run. The lowest hops found are given, with each sort of end in turn. Rates are from harmonic transition-state theory with quantum modes and no thermal expansion, times Skodje and Truhlar's tunnelling factor for a parabolic barrier. A prefactor is one saddle's rate divided by exp(−barrier/kT), so it includes the zero-point energy, which the barrier leaves out. Every method's rate has r²SCAN's prefactor, in which any other mode within 15 cm⁻¹ of zero counts as 15. The modes are the whole cell's, at the lower cutoff. Structures and charges are r²SCAN's. In, Ga and Zn count as bonded to O within 2.65, 2.35 and 2.5 Å, and to H within 2.45, 2.2 and 2.25. A bond to O is broken or made if it passes that by 0.15 Å on both sides. Coordinates are in Å from the O, the vacant site, the H or the middle of two H.", "film's_making": "The film is modelled by 8 cubic, periodic and stoichiometric cells of 171 atoms, with no surface and no hydrogen of their own. A learned potential cooled each from a melt, at 10 K/ps from 1,900 to 700 K, at no pressure. r²SCAN relaxed the cells to zero pressure, though a cube keeps a shear stress of about 1 GPa, and aged them: it put a vacancy (neutral, and +2) or a proton at each O, or a hydride beside each metal atom, relaxed, undid that and relaxed again, and kept any form that was over 0.04 eV lower with no O–O or metal–metal bond. A wider search can still find lower ones. A sputtered or ALD film isn't made so, and its structure may differ.", "known_errors": "At 34 sites r²SCAN's search was repeated with twice the effort and another seed. Of their 50 lowest barriers, 37 stayed within 0.05 eV. The rest moved by a median of 24%, and three several-fold, mostly as the defect began in another form. At the full cutoff and with opposite finite differences, 12 hops' r²SCAN prefactors moved by 0.08 of a decade (root mean square; 20%), but the harmonic approximation itself wasn't tested. Converged again in cells eight times as large, in r²SCAN at the lower cutoff, 61 barriers moved by 0.10 eV (root mean square; 12% of their mean), and most where the defect rearranges the film widely. Nine more had saddles whose filled level lay over r²SCAN's conduction edge or within 0.3 eV of it, and at least four of those ionised. Even with their electrons kept at the defect, the nine fell by 25% on average (17% in HSE06 at those structures), and two by over 75%. At the same structures, 31 r²SCAN barriers differed in VASP by 0.05 eV (root mean square; 6%). Against the RPA at the same structures, 36 barriers of defects with H were on average 12% lower in r²SCAN, and 7 to 8% in HSE06 and DD-PBE0, while HISS's scattered by 12%. For 24 of bare vacancies, the root mean square difference was 5% in HSE06 and DD-PBE0, 10% in r²SCAN and 14% in HISS.", "lab_check": "We found no measured barrier or rate that is known to be this defect's, so these values are unchecked. Models of films' anneals and transistors' drift that were built on like calculations have missed their tests against measurements.", "cell": {"atoms": "In36 Ga18 Zn18 O99", "side_Å": 13.0, "film's_density_g/cm³": 6.1}, "site": "cell 3, site 146 (InGaZn), an O that was chosen at random, apart from its cell's others", "charges": [{"charge": "0", "start": {"vacant_O_site_in_the_perfect_film": {"its_metals_(and_how_many_O_each_has)": "Ga at 1.84 Å (5 O), Zn at 1.86 Å (4 O), In at 2.14 Å (6 O)", "Bader_charge_e": -1.29, "electron's_potential_energy_over_the_mean_at_O_eV": -0.17}, "hydrogen_is": "two H on metals", "hydrogen": [{"nearest_O_Å": 2.282, "its_metals": "Ga at 1.58 Å (3 O), Zn at 1.65 Å (2 O)", "other_H_Å": 2.255, "Bader_charge_e": -0.41}, {"nearest_O_Å": 2.496, "its_metals": "Zn at 1.64 Å (2 O), In at 1.89 Å (5 O)", "other_H_Å": 2.255, "Bader_charge_e": -0.43}]}, "search": "61 relaxations at neighbouring places, 39 NEBs and 45 saddles", "ionising": "It can give electrons to the conduction band, as it becomes one H on metal and a hydroxyl. In r²SCAN the lowest such way found has its top 1.25 eV over the start. That is only an upper bound, and has no rate, since the band lies well over its true edge at this k-point.", "hops": [{"hop": "H moves among the metals", "saddles_on_the_way": 2, "H_moves_Å": [1.76, 0.64], "film's_change": {"furthest_move": "Zn by 1.27 Å", "move_over_0.5_Å": "3 Zn and 1 O", "bonds_broken": "2 Zn–O", "bonds_made": "4 Zn–O"}, "saddle": {"its_unstable_mode_moves_most": "H", "hydrogen": [{"nearest_O_Å": 2.511, "its_metals": "Ga at 1.49 Å (3 O), In at 2.28 Å (5 O)", "other_H_Å": 1.949, "Bader_charge_e": -0.39}, {"nearest_O_Å": 2.433, "its_metals": "Zn at 1.56 Å (3 O), In at 1.96 Å (5 O)", "other_H_Å": 1.949, "Bader_charge_e": -0.4}], "atoms_within_3.5_Å_of_the_moving_H_xyz": "H 0.00 0.00 0.00; Ga -0.06 -1.08 1.01; H 0.69 0.20 -1.81; In -0.07 1.91 -1.24; Zn 2.12 0.12 -1.18; O 0.48 2.31 0.85; O -1.98 1.30 -0.92; O 0.60 -0.12 2.58; O -0.82 -2.51 -0.80; O -1.71 -1.62 1.65; O 1.30 -2.40 1.22; In 1.81 1.62 2.48; Ga -0.45 -2.24 -2.61", "imaginary_wavenumber_cm⁻¹": 208}, "end": {"hydrogen_is": "two H on metals", "hydrogen": [{"nearest_O_Å": 2.522, "its_metals": "Ga at 1.55 Å (3 O), In at 2.38 Å (5 O)", "other_H_Å": 2.143, "Bader_charge_e": -0.42}, {"nearest_O_Å": 2.722, "its_metals": "Zn at 1.54 Å (3 O), In at 2.01 Å (5 O)", "other_H_Å": 2.143, "Bader_charge_e": -0.41}]}, "end_over_the_start_eV": {"r²SCAN": 0.13, "HSE06": 0.22, "DD-PBE0": 0.23, "HISS": 0.35, "HSE06, relaxed": 0.22}, "barrier_eV": {"r²SCAN": 0.29, "HSE06": 0.31, "DD-PBE0": 0.32, "HISS": 0.37, "HSE06, relaxed": 0.33}, "barrier's_range_across_methods": {"eV": 0.08, "percent_of_their_mean": 25}, "zero-point_change_eV": -0.08, "other_saddles_that_slow_it": [{"over_r²SCAN's_highest_eV": {"r²SCAN": -0.24, "HSE06": -0.25, "DD-PBE0": -0.26, "HISS": -0.28}, "imaginary_wavenumber_cm⁻¹": 58, "zero-point_change_eV": -0.02, "prefactor_THz": {"100 °C": 5.6, "250 °C": 5.2, "400 °C": 5.1}}], "rates": {"100 °C": {"prefactor_THz": 250.0, "log10_of_the_rate_per_second": {"r²SCAN": 10.5, "HSE06": 10.2, "DD-PBE0": 10.1, "HISS": 9.4, "HSE06, relaxed": 10.0}, "range_in_decades": 1.1, "H's_rate_over_D's": 1.3}, "250 °C": {"prefactor_THz": 200.0, "log10_of_the_rate_per_second": {"r²SCAN": 11.4, "HSE06": 11.2, "DD-PBE0": 11.2, "HISS": 10.7, "HSE06, relaxed": 11.1}, "range_in_decades": 0.7, "H's_rate_over_D's": 1.2}, "400 °C": {"prefactor_THz": 180.0, "log10_of_the_rate_per_second": {"r²SCAN": 11.9, "HSE06": 11.8, "DD-PBE0": 11.7, "HISS": 11.4, "HSE06, relaxed": 11.6}, "range_in_decades": 0.5, "H's_rate_over_D's": 1.1}}, "notes": ["In HISS there is little or no barrier back, so the end wouldn't last.", "Its rates, and H's over D's (in r²SCAN), count the other saddle given too, while the barrier and the prefactor beside them are those of r²SCAN's highest alone. A height over it is from single points at both saddles, as the search left them, with spin tested only at a narrow gap. Relaxed HSE06 takes HSE06's."]}, {"hop": "from two H on metals to one H on metal and a hydroxyl", "saddles_on_the_way": 1, "H_moves_Å": [1.63, 0.13], "film's_change": {"furthest_move": "In by 0.54 Å", "move_over_0.5_Å": "1 In"}, "saddle": {"its_unstable_mode_moves_most": "H", "hydrogen": [{"nearest_O_Å": 1.386, "next_O_Å": 2.36, "between_those_O_Å": 2.85, "nearest_O's_metals": "In at 2.09 Å (6 O), In at 2.15 Å (5 O), In at 2.28 Å (6 O)", "its_metals": "Ga at 1.75 Å (3 O), Zn at 1.95 Å (2 O)", "other_H_Å": 2.92, "Bader_charge_e": 0.03}, {"nearest_O_Å": 2.641, "its_metals": "Zn at 1.70 Å (2 O), In at 1.84 Å (5 O)", "other_H_Å": 2.92, "Bader_charge_e": -0.44}], "atoms_within_3.5_Å_of_the_moving_H_xyz": "H 0.00 0.00 0.00; O -0.03 0.13 1.38; Ga -0.78 -1.40 -0.70; Zn 1.13 -0.06 -1.59; O -0.27 2.30 -0.44; O 0.55 -2.48 0.13; In 1.25 1.78 1.55; In 0.92 -1.66 2.09; O -2.38 -1.55 0.26; H 0.10 0.30 -2.90; In -0.78 1.88 -2.55; O 2.81 0.88 -1.42; O 3.00 0.56 1.24; O -1.61 -2.10 -2.25", "imaginary_wavenumber_cm⁻¹": 1203}, "end": {"hydrogen_is": "one H on metal and a hydroxyl", "hydrogen": [{"nearest_O_Å": 0.984, "next_O_Å": 1.98, "between_those_O_Å": 2.75, "nearest_O's_metals": "In at 2.13 Å (5 O), In at 2.27 Å (5 O), In at 2.28 Å (6 O)", "other_H_Å": 3.696, "Bader_charge_e": 0.6}, {"nearest_O_Å": 2.616, "its_metals": "Zn at 1.76 Å (2 O), In at 1.82 Å (5 O)", "other_H_Å": 3.696, "Bader_charge_e": -0.44}], "trapped_electrons": {"of_the_highest_filled_level": "Ga with 3 O has 20% (and gains 0.74 e), Zn with 2 O has 16% (and gains 0.43 e)", "closest_of_those_metals": "Ga–Zn at 2.40 Å, against 3.14 in the perfect film"}}, "end_over_the_start_eV": {"r²SCAN": 0.02, "HSE06": -0.02, "DD-PBE0": 0.0, "HISS": 0.09, "HSE06, relaxed": -0.03}, "barrier_eV": {"r²SCAN": 0.64, "HSE06": 0.68, "DD-PBE0": 0.71, "HISS": 0.85, "HSE06, relaxed": 0.69}, "barrier's_range_across_methods": {"eV": 0.21, "percent_of_their_mean": 30}, "zero-point_change_eV": -0.11, "rates": {"100 °C": {"prefactor_THz": 280.0, "log10_of_the_rate_per_second": {"r²SCAN": 5.8, "HSE06": 5.2, "DD-PBE0": 4.9, "HISS": 2.9, "HSE06, relaxed": 5.2}, "range_in_decades": 2.9, "H's_rate_over_D's": 4.7}, "250 °C": {"prefactor_THz": 76.0, "log10_of_the_rate_per_second": {"r²SCAN": 7.7, "HSE06": 7.3, "DD-PBE0": 7.1, "HISS": 5.6, "HSE06, relaxed": 7.3}, "range_in_decades": 2.1, "H's_rate_over_D's": 2.6}, "400 °C": {"prefactor_THz": 45.0, "log10_of_the_rate_per_second": {"r²SCAN": 8.8, "HSE06": 8.5, "DD-PBE0": 8.3, "HISS": 7.3, "HSE06, relaxed": 8.5}, "range_in_decades": 1.6, "H's_rate_over_D's": 2.0}}, "notes": ["At the end, in r²SCAN, the highest filled level lies over the conduction edge or within 0.3 eV of it, so in a larger cell the band may take its electrons."]}, {"hop": "from two H on metals to H₂", "saddles_on_the_way": 2, "H_moves_Å": [2.45, 1.28], "film's_change": {"furthest_move": "Zn by 1.38 Å", "move_over_0.5_Å": "2 Zn, 2 O and 1 Ga", "bonds_broken": "2 Ga–O and 3 Zn–O", "bonds_made": "2 Zn–O"}, "saddle": {"its_unstable_mode_moves_most": "H", "hydrogen": [{"nearest_O_Å": 2.61, "its_metals": "Zn at 1.73 Å (2 O), Ga at 1.86 Å (3 O), In at 2.32 Å (5 O)", "other_H_Å": 1.111, "Bader_charge_e": -0.13}, {"nearest_O_Å": 2.532, "its_metals": "In at 1.90 Å (5 O)", "other_H_Å": 1.111, "Bader_charge_e": -0.33}], "atoms_within_3.5_Å_of_the_moving_H_xyz": "H 0.00 0.00 0.00; H -0.15 0.36 -1.04; Zn 1.65 -0.01 0.50; Ga -0.40 -0.76 1.66; In -0.62 2.15 -0.61; O -1.31 -2.25 -0.15; O -2.48 1.46 -0.14; O 2.50 -1.29 -0.71; O -0.04 2.47 1.54; Ga -0.99 -1.97 -1.96; O 0.84 -2.24 1.97; O 0.26 -1.16 -3.08; O 0.12 0.14 3.30; O -2.11 -1.23 2.23; O 3.19 1.03 0.52; O 1.34 2.98 -0.91; Zn 2.01 -2.83 0.37", "imaginary_wavenumber_cm⁻¹": 955}, "end": {"hydrogen_is": "H₂", "hydrogen": [{"nearest_O_Å": 2.2, "its_metals": "Ga at 2.13 Å (4 O)", "other_H_Å": 0.75, "Bader_charge_e": -0.07}, {"nearest_O_Å": 2.02, "its_metals": "Ga at 2.18 Å (4 O), In at 2.44 Å (5 O)", "other_H_Å": 0.75, "Bader_charge_e": 0.02}], "trapped_electrons": {"of_the_highest_filled_level": "Zn with 2 O has 18% (and gains 0.54 e), Ga with 3 O has 15% (and gains 0.59 e)", "closest_of_those_metals": "Zn–Ga at 2.38 Å, against 3.14 in the perfect film"}}, "end_over_the_start_eV": {"r²SCAN": 0.37, "HSE06": 0.42, "DD-PBE0": 0.44, "HISS": 0.55, "HSE06, relaxed": 0.43}, "barrier_eV": {"r²SCAN": 1.33, "HSE06": 1.47, "DD-PBE0": 1.52, "HISS": 1.78, "HSE06, relaxed": 1.49}, "barrier's_range_across_methods": {"eV": 0.45, "percent_of_their_mean": 30}, "zero-point_change_eV": -0.2, "rates": {"100 °C": {"prefactor_THz": 75000.0, "log10_of_the_rate_per_second": {"r²SCAN": -1.1, "HSE06": -3.0, "DD-PBE0": -3.6, "HISS": -7.2, "HSE06, relaxed": -3.2}, "range_in_decades": 6.1, "H's_rate_over_D's": 4.1}, "250 °C": {"prefactor_THz": 18000.0, "log10_of_the_rate_per_second": {"r²SCAN": 3.4, "HSE06": 2.1, "DD-PBE0": 1.7, "HISS": -0.9, "HSE06, relaxed": 1.9}, "range_in_decades": 4.3, "H's_rate_over_D's": 2.5}, "400 °C": {"prefactor_THz": 9600.0, "log10_of_the_rate_per_second": {"r²SCAN": 6.0, "HSE06": 5.0, "DD-PBE0": 4.6, "HISS": 2.6, "HSE06, relaxed": 4.9}, "range_in_decades": 3.4, "H's_rate_over_D's": 2.0}}, "notes": ["Its prefactor is unusually large, as the modes are much softer at the saddle. The harmonic rate may be too high, or another of its saddles may limit it."]}]}], "note_on_the_runs": "A run of rough relaxations has up to four, with the time of all and the steps of the longest.", "run_times": ["rough r²SCAN relaxations of a search, in our DFT code, 16 runs (172 atoms): 281 to 683 s each on 8 vCPUs (AMD EPYC).", "rough r²SCAN bands, with their saddles and descents, in our DFT code, 39 runs (172 atoms): 205 to 2,192 s each on 8 vCPUs (AMD EPYC, Intel Xeon).", "r²SCAN saddle search and single point, in our DFT code, 4 runs (172 atoms): 248 to 538 s each on 8 vCPUs (AMD EPYC).", "single points in HSE06, DD-PBE0, HISS, with the search for lower states, in our DFT code, 6 runs (172 atoms): 40 to 134 s each on one H200.", "HSE06 saddle search and single point, in our DFT code, 3 runs (172 atoms): 30 to 43 s each on one H200.", "r²SCAN relaxation and single point, in our DFT code, 3 runs (172 atoms): 244 to 315 s each on 8 vCPUs (AMD EPYC).", "HSE06 relaxation and single point, in our DFT code, 3 runs (172 atoms): 27 to 33 s each on one H200.", "the whole cell's rough r²SCAN force constants, by finite differences, in our DFT code, 3 runs (172 atoms): 182 to 215 s each on one H200.", "the whole cell's rough r²SCAN force constants, by finite differences, in our DFT code, 2 runs (172 atoms): 191 to 221 s each on one H100.", "single points in r²SCAN, HSE06, DD-PBE0, HISS, with the search for lower states, in our DFT code, 2 runs (172 atoms): 43 to 78 s each on one H100."]}